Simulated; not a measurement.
{"formula": "BaNi2S4", "space_group": "P2_1/m", "property": "elastic stiffness", "method": {"name": "r²SCAN, from the stresses under strains of about 1% with the atoms relaxed, at 0 K", "program": "dft", "known_error": "In our tests of r²SCAN on semiconductors and insulators without moments, the bulk modulus was typically 6% from the measured one (167 crystals), and the shear modulus 4%, mostly too high (57)."}, "notes": ["The constants are the independent ones, in Voigt's notation, with x along a and y in the plane of a and b.", "The first three moduli are a polycrystal's, as Hill's means of Reuss's and Voigt's bounds, and they give the sound speeds and the Debye temperature. The hydrostatic bulk modulus is a single crystal's, in the limit of zero pressure. The minimum conductivity is Cahill's estimate of what vibrations alone would carry in the same solid fully disordered, at high temperature, and isn't the crystal's.", "An elastically stable crystal can still have unstable vibrations."], "values": {"bulk_modulus_GPa": 56.0, "shear_modulus_GPa": 26.8, "young_modulus_GPa": 69.3, "poisson_ratio": 0.29, "elastically_stable": true, "elastic_constants_GPa": {"C11": 110, "C12": 39.2, "C13": 44.4, "C22": 132, "C23": 29.5, "C33": 64.3, "C44": 21.0, "C55": 25.2, "C66": 35.4, "C15": -15.0, "C25": -11.6, "C35": 1.4, "C46": -1.9}, "density_g_per_cm3": 4.46, "hydrostatic_bulk_modulus_GPa": 52.8, "bulk_modulus_bounds_GPa": [52.8, 59.2], "shear_modulus_bounds_GPa": [24.3, 29.2], "universal_anisotropy_index": 1.1, "bulk_over_shear_modulus": 2.09, "young_moduli_along_x_y_z_GPa": [68.4, 110, 41.9], "linear_compressibilities_along_x_y_z_per_TPa": [3.56, 4.38, 11.0], "longitudinal_sound_speed_km_per_s": 4.53, "transverse_sound_speed_km_per_s": 2.45, "mean_sound_speed_km_per_s": 2.73, "debye_temperature_K": 298, "minimum_lattice_thermal_conductivity_W_per_m_K": 0.7}, "structure": {"cell": {"a": 6.495, "b": 6.515, "c": 7.145, "beta": 109.43}, "sites": [["Ba", "2e", 0.2825, 0.25, 0.4927], ["Ni", "2a", 0, 0, 0], ["Ni", "2e", 0.5125, 0.25, 0.0079], ["S", "2e", 0.0254, 0.25, 0.8004], ["S", "2e", 0.7909, 0.25, 0.5134], ["S", "4f", 0.3595, 0.0034, 0.1237]], "relaxed_in": "r²SCAN", "starting_structure": "a guess, made by putting other elements into another crystal's structure, and relaxing or resizing it with learned potentials"}, "ground_state": {"method": "r²SCAN", "program": "dft", "energy_above_hull_meV_per_atom": 33, "magnetic_order": "none"}, "notes_on_the_results": {"notes": ["The remaining notes are on the crystal's structure and ground state.", "At its size, the gap in r²SCAN is typically 20 to 40% too narrow, by our tests, and can be under half the real one."]}, "run_times": {"this_property": ["r²SCAN relaxation in a fixed cell for the elastic constants, 9 runs (14 atoms, 192 k-points): from 15 s (1 step) to 50 s (5 steps) on 16 vCPUs (AMD EPYC), summing to 4.8 min."]}}